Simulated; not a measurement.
{"material": "R-3 Y₆WO₁₂(10-11) on I4₁/a SrAu₂O₄(110)", "family": "junctions of semiconductors and insulators", "design": {"substrate": "SrAu2O4", "film": "Y6WO12", "fit": 1}, "method": "One abrupt interface between two stoichiometric slabs in vacuum, at 0 K, with the film strained to the substrate. Indices are on the axes of each space group's standard setting. Each crystal was relaxed beforehand in r²SCAN+rVV10 in VASP. The learned potential PET-MAD ranked its faces and endings, and with D3 chose the arrangement, and but for magnetic metals and some other magnets set the film's thinning and inner displacements and each slab's far face, which DFT holds as they are. r²SCAN+rVV10 in our DFT code (PAW, 480 eV, dipole correction) relaxed up to 6 Å on each side of the interface, and the same atoms of each slab alone, for up to three pairs of endings. The values are those of the pair with the highest work of separation less the cost of its two cuts, which is the potential's less what the bare slabs gain in DFT. Band edges are those of the unstrained bulk crystals in HSE06, plus any spin–orbit shift from r²SCAN in VASP, lined up by the atoms' potentials in each slab's middle, and followed to the interface along any field there.", "check_against_measurements": {"summary": "The valence offsets were compared with published measurements on 103 pairs, whatever face was measured, and the conduction offsets on 40, many of them derived from measured gaps. They were 0.91 and 0.93 eV off (root mean square). Half of the valence offsets were within 0.38 eV, but 19 missed by over 1 eV, and the worst by 3.9 eV. Sorted afterwards, those with a face that is said to be made neutral by a partly filled plane, or with a warning of a field, did no better than predicting no change, and those with a gap of over 6 eV were about 1.2 eV off. The work and the dipole are unchecked. About a fifth of the library was added after this comparison: most of its magnets, ordered alloys and semimetals, every crystal of over 24 atoms, and those with Pr, Nd or a noble gas.", "properties": {"valence offset": {"bar": "missed, with a mean error in a change of 0.92 eV, against a bar of 0.35 and 1.76 for predicting no change", "least_change_taken_as_resolved": "0.95 eV"}, "conduction offset": {"bar": "missed, with a mean error in a change of 0.70 eV, against a bar of 0.35 and 1.42 for predicting no change", "least_change_taken_as_resolved": "0.95 eV"}}}, "known_limit": "Our DFT code often warns that a k-mesh, which is shifted off Γ, lacks the crystal's symmetry. For 107 bulk crystals with that warning, the HSE06 gaps were within 0.1 eV of VASP's. Its effect on the slabs is untested.", "warnings": ["Nothing tests how far the two crystals would react in time, or whether this interface could be grown. Other faces, endings or oxygen contents can give very different values."], "caution": "Some of these results are doubtful; see the notes after them.", "substrate": {"formula": "SrAu2O4", "space_group": "I4_1/a", "lattice_lengths_A": [6.176, 6.176, 10.201], "face": "(110)", "cells_in_the_ending": 1, "outer_planes_before_relaxing": "Au, O₂ at 0.7 Å, SrO at 1.2 Å, O at 1.7 Å (the cut goes through a plane of Au₂, and leaves it partly filled, with Au)", "on_the_relaxed_bare_face": "each element's outermost atom lies at a depth of 0.0 Å for O, 1.0 Å for Au and 1.6 Å for Sr", "hse06_gap_eV": 3.13, "r2scan_rvv10_gap_without_spin_orbit_coupling_eV": 1.93, "spin_orbit_coupling_included": true, "bare_ionisation_energy_eV": 7.83, "bare_electron_affinity_eV": 4.7}, "film": {"formula": "Y6WO12", "space_group": "R-3", "lattice_lengths_A": [9.737, 9.737, 9.293], "face": "(10-11)", "cells_in_the_ending": 1, "outer_planes_before_relaxing": "YO, YO₂ at 0.7 Å, YO₂ at 1.8 Å, YO at 2.5 Å", "on_the_relaxed_bare_face": "each element's outermost atom lies at a depth of 0.0 Å for O, 0.2 Å for Y and 4.2 Å for W", "note": "The lattice lengths are the unstrained crystal's, and the bare levels the strained film's.", "hse06_gap_eV": 4.42, "r2scan_rvv10_gap_without_spin_orbit_coupling_eV": 3.46, "spin_orbit_coupling_included": true, "bare_ionisation_energy_eV": 5.48, "bare_electron_affinity_eV": 1.06}, "fit": "1 cell of Y₆WO₁₂(10-11) on 1 of SrAu₂O₄(110), with [1-10-1] along [1-11], in 44.5 Å² and 120 atoms; the film is strained by +4.8% and +4.4% in the plane and −3.4% along its normal", "values": {"valence_offset_eV": -0.64, "conduction_offset_eV": 0.65, "work_of_separation_J_per_m2": 2.69, "shortest_distance_across_A": 2.01, "interface_dipole_eV": -3.0, "alignment": "straddling (type I), with the lower conduction edge in SrAu₂O₄ and the higher valence edge in SrAu₂O₄"}, "standard_errors": {"work_of_separation_J_per_m2": 0.13, "valence_offset_eV": 0.17, "conduction_offset_eV": 0.17, "interface_dipole_eV": 1.02, "shortest_distance_across_A": 0.03}, "definitions": {"valence_offset_eV": "The film's valence edge less the substrate's.", "conduction_offset_eV": "The film's conduction edge less the substrate's.", "work_of_separation_J_per_m2": "The energy to part the interface into two relaxed slabs, with the film still strained.", "shortest_distance_across_A": "The shortest distance between an atom of the substrate and one of the film.", "interface_dipole_eV": "How far joining raises the film's levels against the substrate's, from where a common vacuum level puts them.", "standard_errors": "Rough allowances for tied endings, a field in a slab, charge in r²SCAN's bands or a semimetal's gap on the k-mesh. They aren't statistical, and leave out the method's own error."}, "search": ["the learned potential PET-MAD, with D3's dispersion, relaxed 96 placings of 3 pairs of endings, and has a work of separation of 2.70 J/m² for this one", "SrAu₂O₄ ends, before relaxing and in one cell of its face, in Au, O₂ at 0.7 Å, SrO at 1.2 Å, O at 1.7 Å (the cut goes through a plane of Au₂, and leaves it partly filled, with Au)", "Y₆WO₁₂ ends, before relaxing and in one cell of its face, in YO, YO₂ at 0.7 Å, YO₂ at 1.8 Å, YO at 2.5 Å"], "other_endings": ["in the same DFT with Y₆WO₁₂ ending in YO, O₂ at 0.8 Å, WO at 1.2 Å, O at 1.6 Å, which ranks 0.06 J/m² behind: valence offset −0.31 eV, conduction offset +0.98 eV, dipole −1.84 eV and work of separation 2.64 J/m², with a bare ionisation energy of 6.30 eV for Y₆WO₁₂ and O–Au nearest across (its joined cell's furthest atom, of O, moved 0.79 Å; less sure, for a field in a slab, states deep in a bare slab's gap, a rearranged bare slab and a slab that may have changed form)", "in the same DFT with Y₆WO₁₂ ending in YO₂, YO at 0.8 Å, YO at 1.7 Å, O₂ at 2.4 Å, which ranks 0.06 J/m² behind: valence offset −0.36 eV, conduction offset +0.93 eV, dipole −0.96 eV and work of separation 2.42 J/m², with a bare ionisation energy of 7.23 eV for Y₆WO₁₂ and O–Au nearest across (its joined cell's furthest atom, of O, moved 0.77 Å; less sure, for a field in a slab, states deep in a bare slab's gap, a rearranged bare slab and a slab that may have changed form)", "another pair of endings ties with the first, in this ranking or in the potential's alone, so its values could have come first"], "bonding": "shortest distance across 2.01 Å (O–Au, the film's atom first); contacts within 1.17 times their covalent radii and 0.7 Å of both atoms' shortest: O–Au 4.5 per nm² at 2.01–2.03 Å, Y–O 9.0 per nm² at 2.18–2.47 Å, O–Sr 2.2 per nm² at 2.54 Å", "structure": {"cell_A": [[6.714, 0.0, 0.0], [-1.034, 6.634, 0.0], [0.0, 0.0, 51.2]], "symbols": "Au O O Sr O O Au Au O O Sr O O Au Au O O Sr O O Au Au O O Sr O O Au Au O O Sr O O Au Au O O Sr O O Au Au O O Sr O O Au Au O O Sr O O Au Au O O Sr O O Au O Y O O W O O Y O O Y Y O O O O Y Y O O Y O O W O O Y O O Y Y O O O O Y Y O O Y O O W O O Y O O Y Y O O O O Y Y O", "substrate_atoms": 63, "positions_from_the_learned_potential_A": [[0.88, 2.78, 6.71], [2.27, 1.51, 7.03], [5.89, 2.56, 7.45], [5.56, 6.56, 7.86], [4.19, 0.12, 8.09], [4.47, 4.5, 8.51], [2.6, 4.98, 8.82], [3.2, 1.68, 8.78], [0.69, 5.54, 9.29], [2.1, 3.19, 9.55], [6.16, 3.36, 9.86], [-0.01, 0.77, 10.22], [4.2, 1.76, 10.52], [5.03, 0.01, 11.02], [1.67, 0.0, 10.98], [4.81, 4.88, 11.54], [2.31, 5.88, 11.79], [2.83, 3.32, 12.04], [0.24, 3.44, 12.38], [1.61, 1.11, 12.67], [-0.26, 1.66, 13.18], [-0.78, 4.98, 13.18], [4.59, 2.21, 13.69], [4.92, 6.51, 13.97], [3.36, 0.0, 14.27], [2.84, 4.08, 14.56], [0.33, 5.08, 14.85], [1.16, 3.32, 15.36], [4.52, 3.32, 15.36], [1.99, 1.56, 15.87], [6.2, 2.55, 16.16], [0.0, -0.0, 16.45], [4.12, 0.12, 16.75], [4.45, 4.43, 17.04], [2.58, 4.98, 17.54], [3.1, 1.66, 17.54], [0.72, 5.52, 18.05], [2.08, 3.2, 18.34], [-0.52, 3.32, 18.64], [0.0, 0.77, 18.93], [4.21, 1.76, 19.22], [5.04, -0.0, 19.73], [0.64, 6.63, 19.73], [4.83, 4.88, 20.24], [2.32, 5.87, 20.52], [2.84, 3.28, 20.76], [0.23, 3.45, 21.12], [1.6, 1.11, 21.41], [-0.26, 1.7, 21.94], [-0.77, 5.0, 21.89], [4.61, 2.18, 22.57], [4.88, 6.53, 22.64], [2.37, 6.6, 23.12], [2.63, 3.94, 23.08], [0.32, 5.18, 23.58], [1.04, 3.42, 24.17], [4.31, 3.57, 24.03], [1.82, 1.59, 24.77], [6.02, 3.02, 25.05], [6.61, 0.12, 24.99], [4.37, 1.27, 26.06], [3.66, 5.12, 25.14], [2.6, 2.11, 26.56], [-0.12, 4.71, 44.49], [4.73, 5.32, 44.21], [4.03, 0.88, 44.21], [2.4, 0.29, 42.04], [3.2, 1.77, 42.91], [3.66, 3.66, 43.2], [1.43, 2.38, 43.01], [0.88, 4.65, 42.53], [5.45, 5.84, 42.34], [4.39, 1.84, 41.49], [0.06, 1.23, 41.4], [4.49, 4.33, 40.88], [-0.12, 3.5, 40.9], [2.34, 4.81, 40.72], [4.58, 6.44, 39.88], [1.39, 1.35, 39.66], [3.4, 0.28, 39.77], [1.39, 3.53, 39.11], [3.88, 3.16, 39.07], [1.06, 5.6, 38.34], [0.17, 0.18, 38.15], [-0.37, 2.63, 37.7], [4.11, 1.07, 37.43], [4.45, 2.99, 37.25], [4.8, 4.91, 37.08], [2.56, 3.34, 36.81], [2.02, 5.79, 36.36], [1.13, 0.38, 36.16], [5.03, 2.82, 35.44], [0.8, 2.44, 35.4], [5.5, 5.57, 34.88], [0.85, 4.64, 34.79], [3.33, 6.15, 34.64], [-0.13, 1.0, 33.83], [2.35, 2.5, 33.68], [4.42, 1.59, 33.6], [2.4, 4.71, 33.08], [4.89, 4.34, 33.04], [3.1, 0.14, 32.31], [1.16, 1.35, 32.13], [0.65, 3.73, 31.67], [5.07, 2.23, 31.42], [5.42, 4.15, 31.22], [-0.9, 6.04, 31.05], [3.57, 4.52, 30.78], [3.99, 0.46, 30.29], [2.02, 1.5, 30.09], [6.06, 3.95, 29.43], [1.71, 3.6, 29.47], [-0.32, 6.6, 28.84], [1.82, 5.76, 28.77], [5.37, 0.76, 28.64], [0.89, 2.36, 27.58], [3.41, 3.34, 27.96], [5.54, 3.03, 27.31], [3.44, 5.85, 27.19], [5.62, 5.4, 27.15]], "relaxed_positions_A": [[0.88, 2.78, 6.71], [2.27, 1.51, 7.03], [5.89, 2.56, 7.45], [5.56, 6.56, 7.86], [4.19, 0.12, 8.09], [4.47, 4.5, 8.51], [2.6, 4.98, 8.82], [3.2, 1.68, 8.78], [0.69, 5.54, 9.29], [2.1, 3.19, 9.55], [6.16, 3.36, 9.86], [-0.01, 0.77, 10.22], [4.2, 1.76, 10.52], [5.03, 0.01, 11.02], [1.67, 0.0, 10.98], [4.81, 4.88, 11.54], [2.31, 5.88, 11.79], [2.83, 3.32, 12.04], [0.24, 3.44, 12.38], [1.61, 1.11, 12.67], [-0.26, 1.66, 13.18], [-0.78, 4.98, 13.18], [4.59, 2.21, 13.69], [4.92, 6.51, 13.97], [3.36, 0.0, 14.27], [2.84, 4.08, 14.56], [0.33, 5.08, 14.85], [1.16, 3.32, 15.36], [4.52, 3.32, 15.36], [1.99, 1.56, 15.87], [6.2, 2.55, 16.16], [0.0, 0.0, 16.45], [4.12, 0.12, 16.75], [4.45, 4.43, 17.04], [2.58, 4.98, 17.54], [3.1, 1.66, 17.54], [0.72, 5.52, 18.05], [2.08, 3.2, 18.34], [-0.52, 3.32, 18.64], [0.0, 0.77, 18.93], [4.21, 1.76, 19.22], [5.04, 0.0, 19.73], [0.64, 6.63, 19.73], [4.83, 4.88, 20.24], [2.32, 5.87, 20.52], [2.84, 3.28, 20.76], [0.24, 3.46, 21.13], [1.59, 1.11, 21.4], [-0.26, 1.7, 21.93], [-0.78, 5.01, 21.89], [4.6, 2.2, 22.53], [4.88, 6.54, 22.63], [2.35, 6.62, 23.11], [2.63, 3.96, 23.09], [0.31, 5.18, 23.58], [1.03, 3.43, 24.15], [4.31, 3.56, 24.01], [1.82, 1.61, 24.74], [6.01, 2.99, 25.02], [6.61, 0.13, 24.99], [4.38, 1.22, 26.05], [3.68, 5.08, 25.15], [2.63, 2.12, 26.54], [-0.11, 4.69, 44.48], [4.74, 5.3, 44.2], [4.04, 0.86, 44.19], [2.41, 0.28, 42.03], [3.21, 1.75, 42.9], [3.67, 3.64, 43.19], [1.44, 2.36, 42.99], [0.89, 4.63, 42.52], [5.46, 5.82, 42.33], [4.4, 1.82, 41.48], [0.07, 1.21, 41.39], [4.49, 4.31, 40.87], [-0.11, 3.48, 40.88], [2.35, 4.79, 40.71], [4.58, 6.42, 39.87], [1.39, 1.33, 39.65], [3.41, 0.27, 39.76], [1.4, 3.51, 39.09], [3.89, 3.14, 39.06], [1.07, 5.58, 38.33], [0.18, 0.17, 38.14], [-0.36, 2.61, 37.68], [4.12, 1.05, 37.42], [4.46, 2.97, 37.24], [4.81, 4.89, 37.06], [2.57, 3.32, 36.79], [2.03, 5.77, 36.34], [1.14, 0.36, 36.15], [5.03, 2.8, 35.42], [0.81, 2.43, 35.39], [5.51, 5.55, 34.87], [0.85, 4.63, 34.78], [3.34, 6.13, 34.63], [-0.12, 0.98, 33.82], [2.36, 2.49, 33.67], [4.42, 1.57, 33.58], [2.41, 4.69, 33.06], [4.9, 4.32, 33.03], [3.11, 0.12, 32.3], [1.16, 1.34, 32.11], [0.66, 3.71, 31.66], [5.08, 2.21, 31.41], [5.42, 4.13, 31.21], [-0.88, 6.01, 31.07], [3.58, 4.49, 30.76], [3.98, 0.45, 30.27], [2.01, 1.47, 30.06], [6.08, 3.97, 29.41], [1.72, 3.57, 29.44], [-0.32, 6.52, 28.86], [1.84, 5.74, 28.76], [5.4, 0.74, 28.64], [0.91, 2.41, 27.54], [3.43, 3.32, 27.96], [5.54, 3.01, 27.29], [3.45, 5.84, 27.19], [5.63, 5.38, 27.13]], "largest_force_eV_per_A": 0.055}, "notes_on_the_results": {"warnings": ["The slab of SrAu₂O₄ carries a field, by which its levels are put 0.13 eV lower at the interface than in its middle. The values are less sure for that.", "Alone, the slab of SrAu₂O₄ has states deep in its gap, as a face that isn't fully reconstructed does. Its bare levels, the dipole and the work may therefore be far from a real surface's, and so may the line-up where the crystals hardly bond.", "In the slab of Y₆WO₁₂, the elements' potentials have shifted from the bulk's by amounts that differ by 0.47 eV, and their mean places its edges.", "The joined cell has rearranged, moving an atom of O in SrAu₂O₄ by 1.3 Å, and another search could end elsewhere.", "Alone, the slab of SrAu₂O₄ has rearranged, moving an atom of O by 1.8 Å. Its bare levels are that slab's, and the work is measured against it.", "In the joined cell, through much of the slab of Y₆WO₁₂, some distances between neighbours have changed by about 0.4 Å beyond any strain, so it may no longer have the structure that is named."]}, "run_times": ["structure search with the learned potential PET-MAD and D3 (120 atoms): 603 s on 16 vCPUs (AMD EPYC).", "r²SCAN+rVV10 potentials and edges of a bulk crystal in our DFT code, 2 runs (14 to 19 atoms): 6 to 7 s each on 16 vCPUs (AMD EPYC, Intel Xeon).", "HSE06 band edges of a bulk crystal in our DFT code (14 atoms): 14 s on 16 vCPUs (AMD EPYC).", "HSE06 band edges of a bulk crystal in our DFT code (19 atoms): 8 s on 60 vCPUs (AMD EPYC).", "r²SCAN+rVV10 relaxation of a slab in our DFT code, 7 runs (57 to 120 atoms): 171 to 1,098 s each on 16 vCPUs (Intel Xeon).", "r²SCAN+rVV10 single point of a slab in our DFT code, 7 runs (57 to 120 atoms): 27 to 309 s each on 16 vCPUs (AMD EPYC, Intel Xeon)."]}